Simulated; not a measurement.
{"formula": "Pd5Pt2Cu", "space_group": "Immm", "property": "electric field gradients and quadrupole couplings", "method": {"name": "r²SCAN", "program": "dft", "known_error": "In our tests on 74 crystals, 83 quadrupole couplings of various elements lay typically 10% from the measured ones, and within 25% four times in five, though small ones can be far off."}, "notes": ["Spin–orbit coupling is left out, which can move the gradients at and beside Pt. In our tests it moved some heavy elements' by next to nothing, and Bi's in Bi₂Se₃ by over half."], "caution": "Some of these results are doubtful; see the notes after them.", "structure": {"cell": {"a": 5.493, "b": 5.502, "c": 7.74}, "sites": [["Pd", "2a", 0, 0, 0], ["Pd", "8k", 0.25, 0.25, 0.25], ["Pt", "2c", 0.5, 0.5, 0], ["Pt", "2d", 0.5, 0, 0.5], ["Cu", "2b", 0, 0.5, 0.5]], "relaxed_in": "r²SCAN", "starting_structure": "a guess, made by putting other elements into another crystal's structure, and relaxing or resizing it with learned potentials"}, "values": {"sites": null}, "ground_state": {"method": "r²SCAN", "program": "dft", "energy_above_hull_meV_per_atom": 0, "magnetic_order": "none"}, "notes_on_the_results": {"notes": ["The gradients are for atoms at rest. Vzz is the tensor's principal value of largest size, in 10²¹ V/m², and η its asymmetry. A site's number counts its element's sites in the structure's order. None is given as a value, since a gradient at Pt didn't settle.", "At Pt1, Vzz = +1.49 along c and η = 0.05. A coarser mesh of k-points changes it by 18%.", "The gradient at Pt2 didn't settle, since its Vzz of about −0.46 changes by 0.16 on a coarser mesh of k-points.", "By Löwdin's projections, Pt1's d orbitals hold 8.99 electrons, and dxy + dx²−y² − (dxz + dyz)/2 − dz² is +0.03, with z along the axis of Vzz. These counts move charge from anions to cations, so they compare only between sites with like neighbours, and to about 0.03 electron. A positive imbalance makes Vzz more positive, but uneven p orbitals, which aren't counted, often outweigh it.", "Vzz at other sites: Pd1 +1.57, Pd2 +1.32 (with η = 0.92, so of unsure sign), Cu +0.27.", "At another element's site that isn't called unsure, a coarser mesh of k-points may change the gradient by up to a quarter, or by 0.04 × 10²¹ V/m² where it is small.", "The remaining notes are on the crystal's structure and ground state.", "Learned potentials relaxed some other structures of this formula and put them higher, and DFT didn't calculate them, so one may still be lower."]}, "run_times": {"this_property": ["r²SCAN single point with electric field gradients, 2 runs (8 atoms, 800 eV cutoff): 43 s (1,536 k-points) and 64 s (15×15×15 k-mesh) on 16 vCPUs (AMD EPYC).", "r²SCAN single point (8 atoms, 9×9×9 k-mesh): 35 s on 4 vCPUs (AMD EPYC).", "Together these used 31 vCPU-minutes."]}}